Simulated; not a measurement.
{"formula": "Ba3Sr2Ti5O15", "space_group": "C2/m", "property": "each d shell's own U and V, and the gap and moments with them", "method": {"name": "linear response for U and V in r²SCAN, starting from the crystal as relaxed in r²SCAN", "program": "dft", "settings": {"element": "Ti"}, "run_in": "r²SCAN+U+V", "as_run": ["The DFT code calculated U and V by linear response in r²SCAN, without spin and with no atom moved, and repeated that until they were self-consistent."], "by_quantity": ["band gap: r²SCAN with its own U and V"], "in_general": "U, the repulsion within a d shell, and V, that with the ligands' p shells, come from their occupations' response to shifted levels, self-consistently in r²SCAN, on the ground state's structure and magnetic order. A U belongs to its functional and orbitals, here the 2+ ions'. Gaps missed measured ones by 0.4 eV on average in chlorides, bromides and chalcogenides, and 1 in oxides. MnF₂'s is over 3 eV too narrow. The DFT code calculates the states, their responses and each U and V. Our own scripts take means, gaps and orbitals' shares from its outputs, and the middle of any V that it gives only as a range.", "caveats": ["U and V are calculated, but the orbitals on which they act were chosen here partly for giving gaps nearer to some measured ones, perhaps including this crystal's.", "The real crystal has Ba and Sr at random. This is an ordered model of it, in a supercell of five formula units, which isn't cubic."]}, "notes": ["The DFT code calculated U and V by linear response in r²SCAN, without spin and with no atom moved, and repeated that until they were self-consistent."], "structure": {"cell": {"a": 16.79, "b": 5.602, "c": 6.861, "beta": 105.8}, "sites": [["Ba", "2a", 0, 0, 0], ["Ba", "4i", 0.4002, 0, 0.6016], ["Sr", "4i", 0.1997, 0, 0.8006], ["Ti", "2c", 0, 0, 0.5], ["Ti", "4i", 0.2011, 0, 0.2999], ["Ti", "4i", 0.3978, 0, 0.0995], ["O", "2b", 0, 0.5, 0], ["O", "4f", 0.25, 0.25, 0.5], ["O", "4i", 0.1006, 0, 0.3996], ["O", "4i", 0.2994, 0, 0.1989], ["O", "8j", 0.0523, 0.2475, 0.7002], ["O", "8j", 0.1533, 0.2504, 0.0971]], "relaxed_in": "r²SCAN", "starting_structure": "a guess, made by putting Sr on some of the Ba sites of a supercell of BaTiO3"}, "values": {"mean_U_by_linear_response_in_r²SCAN_in_eV": 6.22, "mean_V_to_the_ligands_by_linear_response_in_r²SCAN_in_eV": 1.52, "band_gap_by_r²SCAN+U+V_in_eV": 3.59, "band_gap_by_r²SCAN+U_with_its_own_U_and_no_V_in_eV": 3.15, "largest_moment_of_an_atom_by_r²SCAN+U+V_in_μB": 0}, "notes_on_the_results": {"notes": ["U: Ti1 6.22, Ti2 6.23 and Ti3 6.22 eV. V: Ti–O 1.54 eV at 1.95 Å and 1.47 eV at 2.01 Å, with 1.50 to 1.54 eV at lengths between.", "Raising the d levels of one Ti atom drives electrons out of its shell at 0.313 per eV with the potential held, and at 0.120 once the other electrons have responded, on average over the Ti atoms. U is roughly the difference of those two rates' reciprocals.", "Occupations of the natural d orbitals, out of 1: Ti1, 1.90 electrons, 0.27 × 2, 0.14 × 3 of each spin; Ti2, 1.90 electrons, 0.27 × 2, 0.14 × 3 of each spin; Ti3, 1.90 electrons, 0.27 × 2, 0.14 × 3 of each spin.", "Band gap: U and V give 3.59 eV, the same U alone gives 3.15 eV, and plain r²SCAN gives 2.18 eV.", "Within 0.3 eV of the k-mesh's band edges, the valence band is 98% O p, and the conduction band 97% Ti d. Here d is counted on the 2+ ions' orbitals."]}, "run_times": {"this_calculation": ["r²SCAN+U+V self-consistent Hubbard parameters by DFPT with ground states and bands (25 atoms, 2×2×2 k-mesh, 4-point q-mesh): 15 min on 16 vCPUs (AMD EPYC)."]}}